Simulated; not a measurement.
{"material": "R-3m Sb(0001) on P6₃/mmc InGaO₃(0001)", "family": "metals on semiconductors and insulators", "design": {"substrate": "InGaO3", "film": "Sb", "fit": 1}, "method": "One abrupt interface between two stoichiometric slabs in vacuum, at 0 K, with the film strained to the substrate. Indices are on the axes of each space group's standard setting. Each crystal was relaxed beforehand in r²SCAN+rVV10 in VASP. The learned potential PET-MAD ranked its faces and endings, and with D3 chose the arrangement, and but for magnetic metals and some other magnets set the film's thinning and inner displacements and each slab's far face, which DFT holds as they are. r²SCAN+rVV10 in our DFT code (PAW, 480 eV, dipole correction) relaxed up to 6 Å on each side of the interface, and the same atoms of each slab alone, for up to three pairs of endings. The values are those of the pair with the highest work of separation less the cost of its two cuts, which is the potential's less what the bare slabs gain in DFT. Band edges are those of the unstrained bulk crystals in HSE06, plus any spin–orbit shift from r²SCAN in VASP, lined up by the atoms' potentials in each slab's middle, and followed to the interface along any field there.", "check_against_measurements": {"summary": "The barriers were compared with published measurements on 249 pairs, whatever face was measured and with a pair's two barriers related by its measured gap, and were 0.45 eV off for electrons and 0.53 for holes (root mean square), with the largest misses on wide gaps. Their differences between two substrates under one metal beat predicting none, though for electrons only narrowly without the gaps of over 5 eV, but those between two metals on one substrate didn't: they were 0.44 eV off against 0.38, though 70% of those measured at 0.2 eV or more had the right sign. The works were compared with those of 62 pairs, mostly from liquid drops on ceramics or glass and then raised by 28% (the median by which the solid metals' calculated surface energies exceed their liquids' measured surface tensions), and were 0.76 J/m² too high on average, most of all on nitrides, SiC and diamond, and their differences were worse than predicting none (1.04 against 0.54 J/m²). The dipole is unchecked. Where two metals' barriers were calculated to differ by 0.65 eV or more, the measured difference was typically a third of that, so a ranking of metals is the calculation's, and may not hold in real contacts. The 25 electron barriers that were calculated at 0.6 eV or less, with 1.5 eV or more for holes, were 0.5 eV too low on average. About a fifth of the library was added after this comparison: most of its magnets, ordered alloys and semimetals, every crystal of over 24 atoms, and those with Pr, Nd or a noble gas. Eleven electron barriers with those metals, seven of them Cr's, were then 0.77 eV off, or 0.43 without Cr on BN, which was 2.2 eV too low. Three more were stopped unfinished.", "properties": {"electron barrier": {"bar": "missed, with an error in a change of substrate of 0.63 eV, against a bar of 0.40 and 1.31 for predicting no change", "least_change_taken_as_resolved": "0.65 eV"}, "hole barrier": {"bar": "missed, with an error in a change of substrate of 0.80 eV, against a bar of 0.40 and 1.71 for predicting no change", "least_change_taken_as_resolved": "0.8 eV"}}, "failed": {"a barrier's change between two metals on one substrate": "an error of 0.44 eV, against a bar of 0.40 and 0.38 for predicting no change", "work of separation": "an error in a change of 1.04 J/m², against a bar of 0.45 and 0.54 for predicting no change"}}, "known_limit": "Against measurements of liquid metals on crystals with a gap, this method's works of separation did worse than predicting no change. They are those of ideal, clean faces, and can be many times the measured ones, above all on diamond, SiC and nitrides.", "warnings": ["Nothing tests how far the two crystals would react in time, or whether this interface could be grown. Other faces, endings or oxygen contents can give very different values."], "caution": "Some of these results are doubtful; see the notes after them.", "substrate": {"formula": "InGaO3", "space_group": "P6_3/mmc", "lattice_lengths_A": [3.322, 3.322, 12.027], "face": "(0001)", "cells_in_the_ending": 2, "outer_planes_before_relaxing": "GaO, O₂ at 2.0 Å", "on_the_relaxed_bare_face": "each element's outermost atom lies at a depth of 0.0 Å for O, 0.7 Å for Ga and 3.5 Å for In", "hse06_gap_eV": 3.3, "r2scan_rvv10_gap_without_spin_orbit_coupling_eV": 2.19, "spin_orbit_coupling_included": true, "bare_ionisation_energy_eV": 8.01, "bare_electron_affinity_eV": 4.71}, "film": {"formula": "Sb", "space_group": "R-3m", "lattice_lengths_A": [4.33, 4.33, 11.337], "face": "(0001)", "cells_in_the_ending": 1, "outer_planes_before_relaxing": "Sb, Sb at 1.5 Å", "note": "The lattice lengths are the unstrained crystal's, and the bare levels the strained film's.", "bare_work_function_eV": 4.31}, "fit": "7 cells of Sb(0001) on 12 of InGaO₃(0001), with [41-50] along [10-10], in 114.7 Å² and 236 atoms; the film is strained by +0.4% and +0.4% in the plane and −0.6% along its normal", "values": {"electron_barrier_eV": -0.33, "hole_barrier_eV": 3.63, "work_of_separation_J_per_m2": 0.33, "shortest_distance_across_A": 2.48, "interface_dipole_eV": -0.07}, "standard_errors": {"electron_barrier_eV": 0.33, "hole_barrier_eV": 0.33, "interface_dipole_eV": 0.33}, "definitions": {"electron_barrier_eV": "The substrate's conduction edge less the Fermi level.", "hole_barrier_eV": "The Fermi level less the substrate's valence edge.", "work_of_separation_J_per_m2": "The energy to part the interface into two relaxed slabs, with the film still strained.", "shortest_distance_across_A": "The shortest distance between an atom of the substrate and one of the film.", "interface_dipole_eV": "How far joining raises the film's levels against the substrate's, from where a common vacuum level puts them.", "standard_errors": "Rough allowances for tied endings, a field in a slab, charge in r²SCAN's bands or a semimetal's gap on the k-mesh. They aren't statistical, and leave out the method's own error."}, "search": ["the learned potential PET-MAD, with D3's dispersion, relaxed 32 placings, and has a work of separation of 0.47 J/m² for this one", "InGaO₃(0001) is made neutral by a partly filled outer plane, and ends, before relaxing and in 2 cells of its face, in GaO, O₂ at 2.0 Å", "Sb ends, before relaxing and in one cell of its face, in Sb, Sb at 1.5 Å"], "other_endings": [], "bonding": "shortest distance across 2.48 Å (Sb–O, the film's atom first); contacts within 1.17 times their covalent radii and 0.7 Å of both atoms' shortest: none", "structure": {"cell_A": [[-9.965, 5.753, 0.0], [-9.965, -5.753, 0.0], [0.0, 0.0, 48.0]], "symbols": "Ga O O O In In O O Ga O Ga O O O In In O O Ga O Ga O O O In In O O O Ga Ga O O O In In O O Ga O Ga O O O In In O O Ga O Ga O O O In In O O O Ga Ga O O O In In O O Ga O Ga O O O In In O O Ga O Ga O O O In In O O O Ga Ga O O O In In O O Ga O Ga O O O In In O O Ga O Ga O O O In In O O O Ga Ga O O O In In O O Ga O Ga O O O In In O O Ga O Ga O O O In In O O O Ga Ga O O O In In O O Ga O Ga O O O In In O O Ga O Ga O O O In In O O O Ga Sb Sb Sb Sb Sb Sb Sb Sb Sb Sb Sb Sb Sb Sb Sb Sb Sb Sb Sb Sb Sb Sb Sb Sb Sb Sb Sb Sb Sb Sb Sb Sb Sb Sb Sb Sb Sb Sb Sb Sb Sb Sb Sb Sb Sb Sb Sb Sb Sb Sb Sb Sb Sb Sb Sb Sb", "substrate_atoms": 180, "positions_from_the_learned_potential_A": [[-12.91, 4.05, 7.7], [-3.72, -0.23, 7.0], [-1.7, 0.94, 9.56], [-3.28, -1.89, 9.48], [-0.04, -0.02, 10.52], [-3.29, 0.02, 10.67], [-3.33, 1.91, 11.68], [-4.97, -0.95, 11.6], [-3.32, 1.92, 13.6], [0.0, 0.0, 13.6], [-4.98, -0.96, 13.6], [-3.32, 0.0, 13.6], [-3.32, 1.92, 15.55], [-4.98, -0.96, 15.55], [0.0, 0.0, 16.6], [-3.32, 0.0, 16.6], [-11.63, -4.79, 17.65], [-3.32, -1.92, 17.65], [-11.63, -4.79, 19.61], [0.0, 0.0, 19.61], [-3.32, -1.92, 19.61], [-3.32, 0.0, 19.61], [-1.71, 0.93, 21.54], [-3.26, -1.88, 21.64], [-9.99, -5.73, 22.41], [-3.28, -0.06, 22.79], [-12.95, -4.0, 23.83], [-5.11, -0.95, 23.71], [-10.48, -5.38, 25.96], [-6.39, -1.18, 25.16], [-17.9, 1.17, 7.7], [-8.7, -3.11, 7.0], [-6.69, -1.94, 9.56], [-8.26, -4.77, 9.48], [-5.02, -2.9, 10.52], [-8.27, -2.86, 10.67], [-8.31, -0.96, 11.68], [-9.95, -3.83, 11.6], [-8.3, -0.96, 13.6], [-14.95, 2.88, 13.6], [-9.96, -3.84, 13.6], [-8.3, -2.88, 13.6], [-8.3, -0.96, 15.55], [-9.96, -3.84, 15.55], [-14.95, 2.88, 16.6], [-8.3, -2.88, 16.6], [-6.64, -1.92, 17.65], [-8.3, -4.79, 17.65], [-6.64, -1.92, 19.61], [-14.95, 2.88, 19.61], [-8.3, -4.79, 19.61], [-8.3, -2.88, 19.61], [-6.69, -1.97, 21.56], [-8.26, -4.72, 21.64], [-4.99, -2.86, 22.41], [-8.3, -2.9, 22.79], [-7.89, -1.16, 23.91], [-10.13, -3.77, 23.68], [-5.6, -2.63, 26.01], [-11.41, -4.02, 25.13], [-9.59, -1.71, 7.7], [-10.36, -0.23, 7.0], [-8.35, 0.94, 9.56], [-9.92, -1.89, 9.48], [-6.69, -0.02, 10.52], [-9.93, 0.02, 10.67], [-9.98, 1.91, 11.68], [-11.62, -0.95, 11.6], [-9.96, 1.92, 13.6], [-6.64, -0.0, 13.6], [-11.63, -0.96, 13.6], [-9.96, 0.0, 13.6], [-9.96, 1.92, 15.55], [-11.63, -0.96, 15.55], [-6.64, -0.0, 16.6], [-9.96, 0.0, 16.6], [-8.3, 0.96, 17.65], [-9.96, -1.92, 17.65], [-8.3, 0.96, 19.61], [-6.64, -0.0, 19.61], [-9.96, -1.92, 19.61], [-9.96, 0.0, 19.61], [-8.31, 0.91, 21.58], [-9.89, -1.83, 21.66], [-6.64, 0.0, 22.47], [-10.02, 0.03, 22.7], [-9.91, 1.87, 23.66], [-11.81, -0.9, 23.66], [-6.93, 0.32, 26.14], [-13.1, -1.19, 25.07], [-4.61, 1.17, 7.7], [-5.38, 2.64, 7.0], [-13.33, -1.94, 9.56], [-4.94, 0.98, 9.48], [-11.67, -2.9, 10.52], [-14.92, -2.86, 10.67], [-14.96, -0.96, 11.68], [-6.63, 1.92, 11.6], [-14.95, -0.96, 13.6], [-11.63, -2.88, 13.6], [-6.64, 1.92, 13.6], [-14.95, -2.88, 13.6], [-14.95, -0.96, 15.55], [-6.64, 1.92, 15.55], [-11.63, -2.88, 16.6], [-14.95, -2.88, 16.6], [-13.29, -1.92, 17.65], [-4.98, 0.96, 17.65], [-13.29, -1.92, 19.61], [-11.63, -2.88, 19.61], [-4.98, 0.96, 19.61], [-14.95, -2.88, 19.61], [-13.33, -1.98, 21.54], [-4.93, 0.99, 21.66], [-11.63, -2.85, 22.42], [-4.96, 2.82, 22.73], [-14.62, -1.16, 23.83], [-6.77, 1.97, 23.77], [-12.19, -2.51, 25.96], [-7.55, 1.92, 25.49], [-11.25, 1.17, 7.7], [-12.02, 2.64, 7.0], [-10.01, 3.81, 9.56], [-11.58, 0.98, 9.48], [-8.35, 2.85, 10.52], [-11.6, 2.9, 10.67], [-1.67, -0.96, 11.68], [-13.28, 1.92, 11.6], [-11.63, 4.79, 13.6], [-8.3, 2.88, 13.6], [-13.29, 1.92, 13.6], [-11.63, 2.88, 13.6], [-11.63, 4.79, 15.55], [-13.29, 1.92, 15.55], [-8.3, 2.88, 16.6], [-11.63, 2.88, 16.6], [-9.96, 3.84, 17.65], [-11.63, 0.96, 17.65], [-9.96, 3.84, 19.61], [-8.3, 2.88, 19.61], [-11.63, 0.96, 19.61], [-11.63, 2.88, 19.61], [-9.99, 3.82, 21.53], [-11.64, 1.0, 21.58], [-8.37, 2.88, 22.54], [-11.61, 2.83, 22.75], [-11.34, 4.67, 23.8], [-13.51, 1.92, 23.7], [-8.72, 3.24, 25.95], [-14.83, 1.71, 25.09], [-16.23, -1.71, 7.7], [-17.0, -0.23, 7.0], [-14.99, 0.94, 9.56], [-16.56, -1.89, 9.48], [-13.33, -0.02, 10.52], [-16.58, 0.02, 10.67], [-6.65, -3.84, 11.68], [-18.26, -0.95, 11.6], [-16.61, 1.92, 13.6], [-13.29, -0.0, 13.6], [-8.3, 4.79, 13.6], [-16.61, -0.0, 13.6], [-16.61, 1.92, 15.55], [-8.3, 4.79, 15.55], [-13.29, -0.0, 16.6], [-16.61, -0.0, 16.6], [-14.95, 0.96, 17.65], [-16.61, -1.92, 17.65], [-14.95, 0.96, 19.61], [-13.29, -0.0, 19.61], [-16.61, -1.92, 19.61], [-16.61, -0.0, 19.61], [-15.02, 0.9, 21.54], [-16.58, -1.91, 21.67], [-13.32, 0.02, 22.4], [-16.65, -0.05, 22.69], [-16.32, 1.7, 23.8], [-8.48, 4.85, 23.68], [-13.91, 0.3, 25.99], [-9.75, 4.62, 25.14], [-11.51, -1.28, 41.0], [-11.98, -3.75, 39.51], [-9.61, -2.93, 37.21], [-10.09, -5.39, 35.73], [-11.99, -3.75, 33.48], [-9.66, -2.89, 31.96], [-11.41, -1.35, 29.73], [-11.95, -3.8, 28.31], [-7.24, -2.11, 41.0], [-17.67, 1.18, 39.51], [-15.31, 2.0, 37.21], [-15.78, -0.46, 35.73], [-17.68, 1.18, 33.48], [-15.31, 2.0, 31.99], [-7.22, -2.09, 29.6], [-17.71, 1.18, 28.12], [-10.09, -5.39, 41.0], [-10.56, 3.65, 39.51], [-8.19, 4.47, 37.21], [-8.67, 2.0, 35.73], [-10.56, 3.65, 33.48], [-8.2, 4.49, 31.98], [-10.02, -5.46, 29.73], [-10.57, 3.65, 28.18], [-15.78, -0.46, 41.0], [-6.29, 2.82, 39.51], [-13.88, -2.11, 37.21], [-4.4, 1.18, 35.73], [-6.29, 2.83, 33.48], [-13.89, -2.12, 31.99], [-15.82, -0.44, 29.63], [-6.27, 2.81, 28.18], [-8.66, 2.0, 41.0], [-9.13, -0.46, 39.51], [-6.76, 0.36, 37.21], [-7.24, -2.1, 35.73], [-9.14, -0.46, 33.48], [-6.76, 0.37, 31.99], [-8.67, 1.96, 29.6], [-9.14, -0.5, 28.1], [-4.39, 1.18, 41.0], [-4.86, -1.29, 39.51], [-2.49, -0.46, 37.21], [-12.94, 2.83, 35.73], [-4.87, -1.28, 33.48], [-2.5, -0.5, 31.99], [-4.4, 1.22, 29.76], [-4.83, -1.2, 28.19], [-12.93, 2.83, 41.0], [-13.4, 0.36, 39.51], [-11.04, 1.18, 37.21], [-11.51, -1.28, 35.73], [-13.41, 0.36, 33.48], [-11.04, 1.18, 32.0], [-12.94, 2.91, 29.7], [-13.41, 0.37, 28.2]], "relaxed_positions_A": [[-12.91, 4.05, 7.7], [-3.72, -0.23, 7.0], [-1.7, 0.94, 9.56], [-3.28, -1.89, 9.48], [-0.04, -0.02, 10.52], [-3.29, 0.02, 10.67], [-3.33, 1.91, 11.68], [-4.97, -0.95, 11.6], [-3.32, 1.92, 13.6], [0.0, 0.0, 13.6], [-4.98, -0.96, 13.6], [-3.32, 0.0, 13.6], [-3.32, 1.92, 15.55], [-4.98, -0.96, 15.55], [0.0, 0.0, 16.6], [-3.32, 0.0, 16.6], [-11.63, -4.79, 17.65], [-3.32, -1.92, 17.65], [-11.63, -4.79, 19.61], [0.0, 0.0, 19.61], [-3.32, -1.92, 19.61], [-3.32, 0.0, 19.61], [-1.71, 0.93, 21.53], [-3.27, -1.88, 21.62], [-9.99, -5.72, 22.42], [-3.28, -0.07, 22.8], [-12.97, -4.01, 23.82], [-5.12, -0.94, 23.7], [-10.53, -5.39, 25.95], [-6.4, -1.14, 25.17], [-17.9, 1.17, 7.7], [-8.7, -3.11, 7.0], [-6.69, -1.94, 9.56], [-8.26, -4.77, 9.48], [-5.02, -2.9, 10.52], [-8.27, -2.86, 10.67], [-8.31, -0.96, 11.68], [-9.95, -3.83, 11.6], [-8.3, -0.96, 13.6], [-14.95, 2.88, 13.6], [-9.96, -3.84, 13.6], [-8.3, -2.88, 13.6], [-8.3, -0.96, 15.55], [-9.96, -3.84, 15.55], [-14.95, 2.88, 16.6], [-8.3, -2.88, 16.6], [-6.64, -1.92, 17.65], [-8.3, -4.79, 17.65], [-6.64, -1.92, 19.61], [-14.95, 2.88, 19.61], [-8.3, -4.79, 19.61], [-8.3, -2.88, 19.61], [-6.7, -1.96, 21.54], [-8.26, -4.73, 21.62], [-5.01, -2.85, 22.41], [-8.29, -2.92, 22.82], [-7.92, -1.14, 23.9], [-10.14, -3.77, 23.69], [-5.61, -2.6, 25.98], [-11.44, -4.0, 25.15], [-9.59, -1.71, 7.7], [-10.36, -0.23, 7.0], [-8.35, 0.94, 9.56], [-9.92, -1.89, 9.48], [-6.69, -0.02, 10.52], [-9.93, 0.02, 10.67], [-9.98, 1.91, 11.68], [-11.62, -0.95, 11.6], [-9.96, 1.92, 13.6], [-6.64, 0.0, 13.6], [-11.63, -0.96, 13.6], [-9.96, 0.0, 13.6], [-9.96, 1.92, 15.55], [-11.63, -0.96, 15.55], [-6.64, 0.0, 16.6], [-9.96, 0.0, 16.6], [-8.3, 0.96, 17.65], [-9.96, -1.92, 17.65], [-8.3, 0.96, 19.61], [-6.64, 0.0, 19.61], [-9.96, -1.92, 19.61], [-9.96, 0.0, 19.61], [-8.32, 0.92, 21.57], [-9.9, -1.84, 21.65], [-6.66, 0.01, 22.47], [-10.01, 0.01, 22.74], [-9.93, 1.86, 23.66], [-11.83, -0.91, 23.67], [-6.91, 0.35, 26.12], [-13.15, -1.15, 25.09], [-4.61, 1.17, 7.7], [-5.38, 2.64, 7.0], [-13.33, -1.94, 9.56], [-4.94, 0.98, 9.48], [-11.67, -2.9, 10.52], [-14.92, -2.86, 10.67], [-14.96, -0.96, 11.68], [-6.63, 1.92, 11.6], [-14.95, -0.96, 13.6], [-11.63, -2.88, 13.6], [-6.64, 1.92, 13.6], [-14.95, -2.88, 13.6], [-14.95, -0.96, 15.55], [-6.64, 1.92, 15.55], [-11.63, -2.88, 16.6], [-14.95, -2.88, 16.6], [-13.29, -1.92, 17.65], [-4.98, 0.96, 17.65], [-13.29, -1.92, 19.61], [-11.63, -2.88, 19.61], [-4.98, 0.96, 19.61], [-14.95, -2.88, 19.61], [-13.33, -1.97, 21.53], [-4.93, 0.98, 21.64], [-11.63, -2.84, 22.44], [-4.97, 2.81, 22.72], [-14.66, -1.15, 23.78], [-6.77, 1.98, 23.77], [-12.26, -2.5, 25.94], [-7.5, 1.97, 25.53], [-11.25, 1.17, 7.7], [-12.02, 2.64, 7.0], [-10.01, 3.81, 9.56], [-11.58, 0.98, 9.48], [-8.35, 2.85, 10.52], [-11.6, 2.9, 10.67], [-1.67, -0.96, 11.68], [-13.28, 1.92, 11.6], [-11.63, 4.79, 13.6], [-8.3, 2.88, 13.6], [-13.29, 1.92, 13.6], [-11.63, 2.88, 13.6], [-11.63, 4.79, 15.55], [-13.29, 1.92, 15.55], [-8.3, 2.88, 16.6], [-11.63, 2.88, 16.6], [-9.96, 3.84, 17.65], [-11.63, 0.96, 17.65], [-9.96, 3.84, 19.61], [-8.3, 2.88, 19.61], [-11.63, 0.96, 19.61], [-11.63, 2.88, 19.61], [-9.99, 3.82, 21.52], [-11.64, 0.98, 21.57], [-8.38, 2.88, 22.57], [-11.62, 2.82, 22.76], [-11.35, 4.66, 23.79], [-13.51, 1.94, 23.68], [-8.74, 3.26, 25.93], [-14.85, 1.72, 25.09], [-16.23, -1.71, 7.7], [-17.0, -0.23, 7.0], [-14.99, 0.94, 9.56], [-16.56, -1.89, 9.48], [-13.33, -0.02, 10.52], [-16.58, 0.02, 10.67], [-6.65, -3.84, 11.68], [-18.26, -0.95, 11.6], [-16.61, 1.92, 13.6], [-13.29, 0.0, 13.6], [-8.3, 4.79, 13.6], [-16.61, 0.0, 13.6], [-16.61, 1.92, 15.55], [-8.3, 4.79, 15.55], [-13.29, 0.0, 16.6], [-16.61, 0.0, 16.6], [-14.95, 0.96, 17.65], [-16.61, -1.92, 17.65], [-14.95, 0.96, 19.61], [-13.29, 0.0, 19.61], [-16.61, -1.92, 19.61], [-16.61, 0.0, 19.61], [-15.02, 0.91, 21.52], [-16.6, -1.92, 21.64], [-13.33, 0.03, 22.41], [-16.63, -0.07, 22.72], [-16.35, 1.73, 23.78], [-8.49, 4.86, 23.69], [-14.0, 0.3, 25.92], [-9.75, 4.64, 25.16], [-11.44, -1.3, 41.1], [-11.92, -3.77, 39.61], [-9.55, -2.95, 37.3], [-10.03, -5.41, 35.82], [-11.92, -3.76, 33.57], [-9.56, -2.93, 32.05], [-11.39, -1.32, 29.86], [-11.89, -3.77, 28.38], [-7.17, -2.12, 41.1], [-17.61, 1.16, 39.61], [-15.24, 1.99, 37.3], [-15.72, -0.48, 35.82], [-17.62, 1.17, 33.57], [-15.25, 1.99, 32.07], [-7.17, -2.11, 29.64], [-17.66, 1.17, 28.15], [-10.02, -5.41, 41.1], [-10.49, 3.63, 39.61], [-8.12, 4.45, 37.3], [-8.6, 1.99, 35.82], [-10.5, 3.63, 33.57], [-8.12, 4.46, 32.06], [-9.96, -5.44, 29.81], [-10.54, 3.64, 28.27], [-15.71, -0.48, 41.1], [-6.22, 2.81, 39.61], [-13.82, -2.12, 37.3], [-4.33, 1.17, 35.82], [-6.23, 2.81, 33.57], [-13.82, -2.13, 32.07], [-15.72, -0.42, 29.65], [-6.22, 2.81, 28.21], [-8.6, 1.99, 41.1], [-9.07, -0.48, 39.61], [-6.7, 0.34, 37.3], [-7.18, -2.12, 35.82], [-9.08, -0.48, 33.57], [-6.7, 0.35, 32.06], [-8.62, 1.96, 29.68], [-9.13, -0.5, 28.17], [-4.33, 1.17, 41.1], [-4.8, -1.3, 39.61], [-2.43, -0.48, 37.3], [-12.87, 2.81, 35.82], [-4.81, -1.3, 33.57], [-2.43, -0.49, 32.07], [-4.35, 1.2, 29.8], [-4.76, -1.24, 28.22], [-12.87, 2.81, 41.1], [-13.34, 0.34, 39.61], [-10.97, 1.16, 37.3], [-11.45, -1.3, 35.82], [-13.35, 0.34, 33.57], [-10.97, 1.16, 32.08], [-12.9, 2.87, 29.82], [-13.26, 0.37, 28.28]], "largest_force_eV_per_A": 0.03}, "notes_on_the_results": {"warnings": ["InGaO₃'s bare levels, and so the dipole, are those of its partly filled plane, and may be far from a real surface's. So may the line-up, where the crystals hardly bond.", "The Fermi level has reached r²SCAN's own conduction band, whose carriers hold it back, so the barriers are less sure. The edges are read just behind the relaxed atoms.", "A negative barrier's size isn't reliable, since the edges were corrected after the charge had settled, and the k-mesh misses the band's extremum. It means that there is little or no barrier, and that the other is about the gap.", "Sb has few states at its Fermi level, which its faces, strain or doping can therefore move, and it's calculated without spin–orbit coupling.", "The joined cell has rearranged, moving an atom of Ga in InGaO₃ by 1.7 Å, and another search could end elsewhere."]}, "run_times": ["structure search with the learned potential PET-MAD and D3 (236 atoms): 585 s on 16 vCPUs (Intel Xeon).", "r²SCAN+rVV10 potentials and edges of a bulk crystal in our DFT code (10 atoms): 6 s on 16 vCPUs (AMD EPYC).", "HSE06 band edges of a bulk crystal in our DFT code (10 atoms): 8 s on 16 vCPUs (AMD EPYC).", "r²SCAN+rVV10 relaxation of a slab in our DFT code, 3 runs (56 to 236 atoms): 53 to 797 s each on 16 vCPUs (AMD EPYC, Intel Xeon).", "r²SCAN+rVV10 single point of a slab in our DFT code, 2 runs (180 to 236 atoms): 351 to 363 s each on 60 vCPUs (Intel Xeon).", "r²SCAN+rVV10 single point of a slab in our DFT code (56 atoms): 108 s on 16 vCPUs (Intel Xeon)."]}